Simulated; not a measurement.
{"subject": "Diffusion of Al as an interstitial along the Σ3 (111)[1-10] symmetric tilt boundary of TiN (rock salt)", "series": ["Interstitials diffusing along the Σ3 (111)[1-10] symmetric tilt boundary of TiN (rock salt), in which the moving element changes", "Diffusion of Al as an interstitial along grain boundaries of TiN (rock salt), in which the boundary changes"], "method": "Plane-wave PAW r²SCAN, at a cutoff of 510 eV, with no spin–orbit coupling, zero-point energy, tunnelling or entropy. The periodic cell has 180 sites and one defect, 9.0 Å from its images. Its size is fixed, as are the atoms at its second boundary, 12.3 Å away. The perfect crystal's cell has 128 sites, and meshes that are about as dense. The perfect crystal's lowest form was also relaxed in r²SCAN in a cell of 432 sites. That changes its lowest energy by -0.17 eV in r²SCAN, and the segregation energies count from there. PBEsol and RPBE take r²SCAN's change. The perfect crystal's barriers are still the smaller cell's. A learned potential proposed the defect's forms and the hops between them, some of several atoms at once, within about 4.5 Å of the boundary. An optimiser of ours then relaxed on r²SCAN's forces the forms that might be lowest, and the forms and saddles of the lowest routes, aiming at 0.03 eV/Å, on 6 k-points and with a Gaussian smearing of 0.25 eV. Those runs had no spin. Hops in which atoms pass from site to site in a ring round the cell were left out. Each relaxed hop was traced from end to end, in steps that move no atom by more than about 1 Å, so a short one may have no points but its ends and its top. No frequencies were calculated. Each energy is a single point on 34 k-points, with a search for lower electronic states, extrapolated from a smearing of 0.15 eV. There the program solves a few k-points and interpolates to the rest, and the search's trials take a coarser mesh. The other methods are such single points on r²SCAN's deciding structures, on 34 k-points, scaled to their own volume of TiN: PBEsol (480 eV, lengths × 0.9931) and RPBE (480 eV, lengths × 1.01). Lengths, charges and moments are r²SCAN's. A route is a chain of hops that carries Al on without end, at least partly along the named direction, and its migration barrier is its highest point over that defect's lowest form. Each migration barrier counts from the lowest state in its own cell, so where the boundary binds the mover it can have a higher one than the crystal and still carry more.", "known_errors": "In random cases without a gap, a second search, twice as hard and on another potential, changed the easiest direction's value by 0.03 eV on average (2% of the mean value), and by over 0.1 eV in 4 of 32, and the other direction's by 0.02 eV on average (1% of the mean value), and by over 0.1 eV in 3 of 32. In tests, mostly of metals' grain boundaries, a new search in a cell of about twice the area changed the easiest direction's value by 0.15 eV on average (8% of the mean value), and by over 0.1 eV in 7 of 12, and the other direction's by 0.13 eV on average (6% of the mean value), and by over 0.1 eV in 3 of 11. One ordered boundary or interface at 0 K isn't a real one, which is more disordered and has many routes. ", "lab_check": "Too few measurements could be compared to pass or fail our migration barriers in conducting compounds. The mean error of r²SCAN was 1.56 eV for 3 loosely measured activation energies of guests in films of TiN (205% of their size, with all of ours too high). Such measurements disagree widely, and a film may have open gaps between its grains.", "clean_boundary": {"method": "r²SCAN", "crystal": "rock salt", "sigma": 3, "disorientation_deg": 60.0, "energy_J_m2": 0.437, "excess_volume_A": 0.09, "roomiest_hole_radius_A": 1.84, "roomiest_hole_radius_in_the_bulk_A": 1.83, "repeat_in_coincidence_cells": 1, "found_by": "A search of 1,149 trials on interatomic potentials, ranked by the learned PET-MAD, varied the grains' slide, the boundary's number of atoms and its repeat, at the crystal's composition. r²SCAN relaxed the lowest candidates, and this is the lowest of those that ended soundly, or the simplest that ties with it."}, "in_the_perfect_crystal": [{"defect": "Al as an interstitial", "searched": {"PET-MAD": {"starts": 18, "forms": 1, "paths": 4}, "r²SCAN": {"forms": 1, "paths": 1, "further_tops_looked_at": 1}}, "forms": [{"form": "A", "Al": {"neighbours_A": {"N": [1.8, 1.8, 1.8, 1.8], "Ti": [2.27, 2.27, 2.27, 2.27]}, "next_atom_beyond_those_A": 3.55, "Voronoi_volume_A3": 6.8, "Bader_charge_e": 2.43}, "over_the_lowest_form_eV": {"r²SCAN": 0.0}}], "main_hops": [{"hop": 1, "between_forms": ["A", "A"], "atoms_that_move_A": [["Al", 2.11]], "Al_at_the_top": {"neighbours_A": {"N": [1.75, 1.75]}, "next_atom_beyond_those_A": 1.95, "Voronoi_volume_A3": 8.3, "Bader_charge_e": 2.39}, "top_over_its_two_ends_eV": {"r²SCAN": [1.9, 1.9]}, "top_over_the_lowest_form_eV": {"r²SCAN": 1.9}}], "lowest_route_in_any_direction": {"hops_in_a_repeat": 2, "repeat_A": 3.0, "highest_hop": 1, "migration_barrier_eV": {"r²SCAN": 1.9, "PBEsol": 1.89, "RPBE": 1.75}}}], "at_the_boundary": [{"defect": "Al as an interstitial", "searched": {"PET-MAD": {"starts": 42, "forms": 6, "paths": 37}, "r²SCAN": {"forms": 4, "paths": 3}}, "forms": [{"form": "A", "Al": {"height_A": 1.86, "neighbours_A": {"N": [1.8, 1.8, 1.8, 1.81], "Ti": [2.28, 2.28, 2.28, 2.28]}, "next_atom_beyond_those_A": 3.53, "Voronoi_volume_A3": 6.9, "Bader_charge_e": 2.42}, "over_the_lowest_form_eV": {"r²SCAN": 0.0}}, {"form": "B", "Al": {"height_A": 4.24, "neighbours_A": {"N": [1.79, 1.8, 1.8, 1.82], "Ti": [2.29, 2.29, 2.29, 2.3]}, "next_atom_beyond_those_A": 3.54, "Voronoi_volume_A3": 6.9, "Bader_charge_e": 2.43}, "over_the_lowest_form_eV": {"r²SCAN": 0.04}}, {"form": "C", "Al": {"height_A": 0.86, "neighbours_A": {"N": [1.78, 1.78, 1.78], "Ti": [2.2, 2.28, 2.28, 2.28]}, "next_atom_beyond_those_A": 2.82, "Voronoi_volume_A3": 7.8, "Bader_charge_e": 2.03}, "over_the_lowest_form_eV": {"r²SCAN": 1.3}}], "main_hops": [{"hop": 1, "between_forms": ["A", "C"], "atoms_that_move_A": [["Al", 2.0]], "Al_at_the_top": {"height_A": 1.73, "neighbours_A": {"N": [1.76, 1.76, 1.93]}, "next_atom_beyond_those_A": 2.13, "Voronoi_volume_A3": 8.3, "Bader_charge_e": 2.36}, "top_over_its_two_ends_eV": {"r²SCAN": [1.73, 0.43]}, "top_over_the_lowest_form_eV": {"r²SCAN": 1.73}}], "lowest_route_along_[1-10]": {"hops_in_a_repeat": 2, "repeat_A": {"[1-10]": 1.5, "[11-2]": 2.59}, "highest_hop": 1, "migration_barrier_eV": {"r²SCAN": 1.73, "PBEsol": 1.65, "RPBE": 1.55}}, "lowest_route_along_[11-2]": {"hops_in_a_repeat": 2, "repeat_A": {"[1-10]": 1.5, "[11-2]": 2.59}, "highest_hop": 1, "migration_barrier_eV": {"r²SCAN": 1.73, "PBEsol": 1.65, "RPBE": 1.55}}}], "result": {"in the perfect crystal": {"migration_barrier_eV": {"r²SCAN": 1.9, "PBEsol": 1.89, "RPBE": 1.75}}, "along [1-10]": {"migration_barrier_eV": {"r²SCAN": 1.73, "PBEsol": 1.65, "RPBE": 1.55}}, "along [11-2]": {"migration_barrier_eV": {"r²SCAN": 1.73, "PBEsol": 1.65, "RPBE": 1.55}}, "segregation_energy_eV_negative_if_bound": {"r²SCAN": -0.22, "PBEsol": -0.17, "RPBE": -0.16}, "easiest_top_over_the_lowest_state_in_the_perfect_crystal_eV": {"r²SCAN": 1.52, "PBEsol": 1.48, "RPBE": 1.39}, "easiest_direction_less_the_perfect_crystal_eV": {"r²SCAN": -0.16, "PBEsol": -0.23, "RPBE": -0.2}, "agreement": "The methods agree on the sign. In r²SCAN, PBEsol and RPBE the migration barrier is lower along the boundary. They span 0.07 eV, or 30% of the largest.", "with_the_segregation_energy_counted": {"about": "That difference plus the segregation energy is the change in the activation energy of the flux that this defect carries, while it's dilute and in equilibrium with the perfect crystal. A strongly bound one soon fills its sites, and then gains less. Another defect may carry more.", "easiest_direction_less_the_perfect_crystal_eV": {"r²SCAN": -0.38, "PBEsol": -0.4, "RPBE": -0.36}, "agreement": "The methods agree on the sign. In r²SCAN, PBEsol and RPBE that flux has a lower activation energy along the boundary. They span 0.04 eV, or 10% of the largest."}, "log10_rates": {"about": "The common logarithm of (kT/h) exp(−E/kT), per second, with that migration barrier as E. The prefactor is assumed, and entropies and correlation are left out, so it may be off by a few powers of ten. It's for a defect that is already there.", "at_100_C": {"easiest direction": {"r²SCAN": -10.5, "PBEsol": -9.4, "RPBE": -8.0, "spread": 2.5}, "perfect crystal": {"r²SCAN": -12.8, "PBEsol": -12.6, "RPBE": -10.7, "spread": 2.1}}, "at_400_C": {"easiest direction": {"r²SCAN": 0.2, "PBEsol": 0.8, "RPBE": 1.5, "spread": 1.3}, "perfect crystal": {"r²SCAN": -1.1, "PBEsol": -1.0, "RPBE": 0.0, "spread": 1.1}}}}, "structures": {"of": "Al as an interstitial, at the boundary, relaxed in r²SCAN", "cell_A": [[8.9778, 0.0, 0.0], [4.4889, 7.775, 0.0], [0.0, 0.0, 24.6156]], "boundary_at_z_A": 12.31, "symbols": "Ti N N Ti N N Ti N N Ti N N Ti N N Ti N N Ti N N Ti N N Ti N N Ti N Ti N Ti N Ti N Ti N Ti N Ti N Ti N Ti Ti N Ti N Ti N Ti N Ti N Ti N Ti N Ti N Ti Ti N Ti N Ti N Ti N Ti N Ti N Ti N Ti N Ti Ti N Ti N Ti N Ti N Ti N Ti N Ti N Ti N Ti Ti N Ti N Ti N Ti N Ti N Ti N Ti N Ti N Ti Ti N Ti N Ti N Ti N Ti N Ti N Ti N Ti N Ti Ti N Ti N Ti N Ti N Ti N Ti N Ti N Ti N Ti Ti N Ti N Ti N Ti N Ti N Ti N Ti N Ti N Ti Ti N Ti N Ti N Ti N Ti N Ti N Ti N Ti N Ti Al", "lowest_form_A": [[3.74, 2.16, 0.0], [0.75, 0.43, 1.29], [0.75, 0.43, 23.32], [5.24, 4.75, 0.0], [2.24, 3.02, 1.29], [2.24, 3.02, 23.32], [6.73, 7.34, 0.0], [3.74, 5.62, 1.29], [3.74, 5.62, 23.32], [6.73, 2.16, 0.0], [3.74, 0.43, 1.29], [3.74, 0.43, 23.32], [8.23, 4.75, 0.0], [5.24, 3.02, 1.29], [5.24, 3.02, 23.32], [9.73, 7.34, 0.0], [6.73, 5.62, 1.29], [6.73, 5.62, 23.32], [9.73, 2.16, 0.0], [6.73, 0.43, 1.29], [6.73, 0.43, 23.32], [11.22, 4.75, 0.0], [8.23, 3.02, 1.29], [8.23, 3.02, 23.32], [12.72, 7.34, 0.0], [9.73, 5.62, 1.29], [9.73, 5.62, 23.32], [2.24, 1.3, 2.48], [3.74, 2.16, 3.68], [0.76, 0.43, 4.91], [2.24, 1.3, 6.13], [3.74, 2.17, 7.3], [0.71, 0.4, 8.54], [1.88, 1.51, 9.67], [3.74, 2.14, 11.02], [0.73, 0.43, 12.37], [3.74, 2.19, 13.68], [2.22, 1.31, 14.88], [0.74, 0.43, 16.06], [3.74, 2.16, 17.3], [2.24, 1.3, 18.5], [0.75, 0.43, 19.7], [3.74, 2.16, 20.93], [2.24, 1.3, 22.15], [3.74, 3.89, 2.47], [5.24, 4.75, 3.69], [2.25, 3.01, 4.91], [3.74, 3.9, 6.13], [5.25, 4.75, 7.36], [2.25, 3.08, 8.54], [3.74, 3.91, 9.84], [5.24, 4.75, 11.03], [2.24, 3.04, 12.37], [5.23, 4.75, 13.64], [3.74, 3.88, 14.82], [2.24, 3.03, 16.06], [5.24, 4.75, 17.3], [3.74, 3.89, 18.5], [2.24, 3.02, 19.7], [5.24, 4.75, 20.93], [3.74, 3.89, 22.15], [5.23, 6.48, 2.47], [6.74, 7.34, 3.68], [3.74, 5.62, 4.92], [5.23, 6.48, 6.13], [6.72, 7.34, 7.31], [3.74, 5.62, 8.59], [5.21, 6.47, 9.84], [6.75, 7.35, 11.02], [3.74, 5.61, 12.34], [6.71, 7.33, 13.68], [5.24, 6.48, 14.82], [3.74, 5.62, 16.06], [6.73, 7.34, 17.3], [5.23, 6.48, 18.5], [3.74, 5.62, 19.69], [6.73, 7.34, 20.93], [5.24, 6.48, 22.15], [5.24, 1.3, 2.48], [6.74, 2.16, 3.68], [3.74, 0.43, 4.94], [5.24, 1.3, 6.13], [6.74, 2.17, 7.32], [3.74, 0.43, 8.63], [5.6, 1.51, 9.66], [6.77, 2.18, 11.09], [3.74, 0.43, 12.73], [6.73, 2.16, 13.66], [5.26, 1.31, 14.88], [3.74, 0.43, 16.08], [6.73, 2.16, 17.3], [5.24, 1.3, 18.5], [3.74, 0.43, 19.7], [6.73, 2.16, 20.93], [5.24, 1.3, 22.15], [6.73, 3.89, 2.47], [8.23, 4.75, 3.68], [5.23, 3.02, 4.91], [6.73, 3.89, 6.11], [8.23, 4.74, 7.32], [5.23, 3.08, 8.54], [6.74, 3.89, 9.81], [8.23, 4.7, 11.09], [5.24, 3.04, 12.37], [8.23, 4.75, 13.66], [6.74, 3.88, 14.83], [5.24, 3.03, 16.06], [8.23, 4.75, 17.3], [6.73, 3.89, 18.5], [5.24, 3.02, 19.7], [8.23, 4.75, 20.93], [6.73, 3.89, 22.15], [8.23, 6.48, 2.48], [9.72, 7.34, 3.68], [6.74, 5.63, 4.91], [8.23, 6.47, 6.13], [9.74, 7.34, 7.31], [6.69, 5.6, 8.54], [8.23, 6.06, 9.67], [9.71, 7.35, 11.02], [6.72, 5.6, 12.37], [9.75, 7.33, 13.68], [8.23, 6.45, 14.88], [6.72, 5.61, 16.06], [9.73, 7.34, 17.3], [8.23, 6.48, 18.5], [6.73, 5.62, 19.7], [9.72, 7.34, 20.93], [8.23, 6.48, 22.15], [8.23, 1.29, 2.47], [9.72, 2.16, 3.68], [6.72, 0.43, 4.91], [8.23, 1.29, 6.11], [9.72, 2.17, 7.32], [6.78, 0.4, 8.54], [8.23, 1.3, 9.81], [9.68, 2.18, 11.09], [6.75, 0.43, 12.37], [9.73, 2.16, 13.66], [8.23, 1.3, 14.83], [6.74, 0.43, 16.06], [9.73, 2.16, 17.3], [8.23, 1.3, 18.5], [6.73, 0.43, 19.7], [9.72, 2.16, 20.93], [8.23, 1.3, 22.15], [9.73, 3.89, 2.47], [11.22, 4.75, 3.69], [8.23, 3.02, 4.91], [9.73, 3.89, 6.11], [11.21, 4.75, 7.36], [8.23, 3.02, 8.56], [9.72, 3.88, 9.81], [11.22, 4.75, 11.03], [8.23, 3.02, 12.35], [11.22, 4.75, 13.64], [9.72, 3.88, 14.83], [8.23, 3.02, 16.06], [11.22, 4.75, 17.3], [9.72, 3.89, 18.5], [8.23, 3.02, 19.7], [11.22, 4.75, 20.93], [9.72, 3.89, 22.15], [11.23, 6.48, 2.47], [12.72, 7.34, 3.69], [9.72, 5.62, 4.91], [11.23, 6.48, 6.13], [12.72, 7.36, 7.36], [9.77, 5.59, 8.54], [11.24, 6.47, 9.84], [12.72, 7.34, 11.03], [9.73, 5.6, 12.37], [12.72, 7.34, 13.64], [11.22, 6.48, 14.82], [9.73, 5.61, 16.06], [12.72, 7.35, 17.3], [11.22, 6.48, 18.5], [9.73, 5.62, 19.7], [12.72, 7.34, 20.93], [11.22, 6.48, 22.15], [3.74, 0.43, 10.44]], "top_of_the_easiest_route_A": [[3.74, 2.16, 0.0], [0.75, 0.43, 1.29], [0.75, 0.43, 23.32], [5.24, 4.75, 0.0], [2.24, 3.02, 1.29], [2.24, 3.02, 23.32], [6.73, 7.34, 0.0], [3.74, 5.62, 1.29], [3.74, 5.62, 23.32], [6.73, 2.16, 0.0], [3.74, 0.43, 1.29], [3.74, 0.43, 23.32], [8.23, 4.75, 0.0], [5.24, 3.02, 1.29], [5.24, 3.02, 23.32], [9.73, 7.34, 0.0], [6.73, 5.62, 1.29], [6.73, 5.62, 23.32], [9.73, 2.16, 0.0], [6.73, 0.43, 1.29], [6.73, 0.43, 23.32], [11.22, 4.75, 0.0], [8.23, 3.02, 1.29], [8.23, 3.02, 23.32], [12.72, 7.34, 0.0], [9.73, 5.62, 1.29], [9.73, 5.62, 23.32], [2.25, 1.3, 2.47], [3.75, 2.17, 3.69], [0.79, 0.45, 4.92], [2.27, 1.31, 6.14], [3.71, 2.23, 7.31], [0.78, 0.42, 8.58], [2.08, 1.34, 9.84], [3.54, 2.23, 11.15], [0.68, 0.38, 12.37], [3.67, 2.13, 13.7], [2.17, 1.27, 14.89], [0.69, 0.4, 16.07], [3.7, 2.13, 17.3], [2.21, 1.27, 18.5], [0.72, 0.42, 19.7], [3.72, 2.15, 20.94], [2.24, 1.29, 22.15], [3.75, 3.89, 2.47], [5.25, 4.77, 3.68], [2.27, 3.03, 4.92], [3.76, 3.92, 6.12], [5.26, 4.85, 7.34], [2.25, 3.03, 8.61], [3.69, 3.94, 9.85], [5.19, 4.73, 11.05], [2.15, 3.01, 12.39], [5.18, 4.71, 13.65], [3.68, 3.84, 14.84], [2.19, 3.0, 16.07], [5.2, 4.72, 17.3], [3.71, 3.87, 18.5], [2.22, 3.01, 19.7], [5.22, 4.74, 20.93], [3.73, 3.88, 22.15], [5.24, 6.48, 2.45], [6.76, 7.36, 3.68], [3.74, 5.62, 4.9], [5.3, 6.52, 6.09], [6.79, 7.37, 7.37], [3.75, 5.62, 8.6], [5.25, 6.48, 9.84], [6.74, 7.34, 11.08], [3.7, 5.59, 12.36], [6.62, 7.28, 13.7], [5.18, 6.44, 14.85], [3.69, 5.58, 16.06], [6.69, 7.32, 17.31], [5.2, 6.46, 18.5], [3.72, 5.6, 19.7], [6.72, 7.33, 20.94], [5.23, 6.47, 22.15], [5.25, 1.3, 2.48], [6.75, 2.17, 3.68], [3.79, 0.46, 4.95], [5.28, 1.32, 6.16], [6.9, 2.25, 7.11], [3.93, 0.54, 8.77], [5.78, 1.61, 9.04], [6.57, 2.06, 10.91], [3.58, 0.34, 12.65], [6.67, 2.12, 13.61], [5.19, 1.27, 14.87], [3.69, 0.4, 16.08], [6.69, 2.13, 17.3], [5.2, 1.28, 18.5], [3.72, 0.42, 19.7], [6.72, 2.15, 20.93], [5.23, 1.29, 22.15], [6.74, 3.89, 2.47], [8.25, 4.76, 3.68], [5.25, 3.03, 4.91], [6.76, 3.96, 6.08], [8.25, 4.78, 7.36], [5.2, 3.28, 8.47], [6.71, 3.98, 9.85], [8.19, 4.7, 11.08], [5.17, 2.99, 12.38], [8.17, 4.7, 13.67], [6.68, 3.85, 14.82], [5.19, 3.0, 16.06], [8.19, 4.72, 17.3], [6.7, 3.87, 18.5], [5.21, 3.01, 19.7], [8.21, 4.74, 20.94], [6.72, 3.88, 22.15], [8.24, 6.48, 2.48], [9.74, 7.35, 3.69], [6.78, 5.64, 4.92], [8.25, 6.5, 6.14], [9.77, 7.28, 7.31], [6.74, 5.64, 8.58], [8.18, 6.31, 9.84], [9.69, 7.14, 11.15], [6.66, 5.57, 12.37], [9.66, 7.29, 13.7], [8.18, 6.42, 14.89], [6.68, 5.57, 16.07], [9.68, 7.32, 17.3], [8.2, 6.46, 18.5], [6.71, 5.6, 19.7], [9.71, 7.33, 20.94], [8.22, 6.48, 22.15], [8.23, 1.3, 2.47], [9.75, 2.17, 3.68], [6.75, 0.44, 4.9], [8.3, 1.28, 6.08], [9.76, 2.16, 7.37], [6.93, 0.27, 8.47], [8.3, 1.23, 9.85], [9.66, 2.15, 11.08], [6.67, 0.39, 12.38], [9.66, 2.12, 13.67], [8.17, 1.27, 14.82], [6.69, 0.4, 16.06], [9.68, 2.13, 17.3], [8.2, 1.28, 18.5], [6.71, 0.42, 19.7], [9.71, 2.15, 20.94], [8.22, 1.29, 22.15], [9.74, 3.9, 2.47], [11.23, 4.76, 3.69], [8.28, 3.05, 4.88], [9.74, 3.9, 6.13], [11.22, 4.75, 7.36], [8.2, 3.01, 8.58], [9.69, 3.87, 9.81], [11.17, 4.72, 11.07], [8.16, 2.98, 12.33], [11.17, 4.72, 13.67], [9.66, 3.85, 14.85], [8.18, 2.99, 16.06], [11.18, 4.72, 17.3], [9.69, 3.87, 18.5], [8.2, 3.01, 19.7], [11.2, 4.74, 20.93], [9.72, 3.88, 22.15], [11.23, 6.49, 2.47], [12.74, 7.35, 3.68], [9.74, 5.63, 4.92], [11.26, 6.47, 6.12], [12.82, 7.31, 7.34], [9.74, 5.61, 8.61], [11.24, 6.4, 9.85], [12.68, 7.31, 11.05], [9.67, 5.54, 12.39], [12.65, 7.31, 13.65], [11.16, 6.44, 14.84], [9.68, 5.58, 16.07], [12.67, 7.32, 17.3], [11.19, 6.46, 18.5], [9.7, 5.6, 19.7], [12.7, 7.33, 20.93], [11.21, 6.48, 22.15], [4.51, 0.88, 10.58]]}, "run_times": ["search for forms and paths on the learned potential PET-MAD (181 atoms): 875 s on 16 vCPUs (AMD EPYC).", "force constants on the learned potential PET-MAD, from which DFT's optimiser starts, 5 runs (181 atoms): 47 to 122 s each on 8 vCPUs (AMD EPYC, Intel Xeon).", "r²SCAN relaxations of forms, paths and saddles in the DFT code, 6 runs (181 atoms): 12 to 85 s each on one H100.", "search for forms and paths on the learned potential PET-MAD, 9 runs (129 to 181 atoms): 2 to 686 s each on 8 vCPUs (AMD EPYC, Intel Xeon).", "r²SCAN single point, with a search for lower electronic states, in the DFT code, 3 runs (128 to 181 atoms): 316 to 969 s each on 16 vCPUs (AMD EPYC, Intel Xeon 6975P-C).", "r²SCAN single point, with a search for lower electronic states, in the DFT code, 6 runs (129 to 433 atoms): 47 to 138 s each on one H100.", "PBEsol stresses of the perfect crystal, for its lattice, in the DFT code (2 atoms): 5 s on 16 vCPUs (AMD EPYC).", "PBEsol single point, with a search for lower electronic states, in the DFT code, 3 runs (181 atoms): 27 to 29 s each on one H100.", "RPBE stresses of the perfect crystal, for its lattice, in the DFT code (2 atoms): 5 s on 16 vCPUs (AMD EPYC).", "RPBE single point, with a search for lower electronic states, in the DFT code, 3 runs (181 atoms): 27 to 43 s each on one H100.", "PBEsol single point, with a search for lower electronic states, in the DFT code, 2 runs (128 to 180 atoms): 151 to 348 s each on 16 vCPUs (AMD EPYC).", "RPBE single point, with a search for lower electronic states, in the DFT code, 2 runs (128 to 180 atoms): 141 to 411 s each on 16 vCPUs (AMD EPYC).", "r²SCAN relaxations of forms, paths and saddles in the DFT code, 3 runs (129 atoms): 552 to 1,136 s each on 8 vCPUs (AMD EPYC).", "r²SCAN single point, with a search for lower electronic states, in the DFT code, 2 runs (129 atoms): 35 to 41 s each on one H200.", "PBEsol single point, with a search for lower electronic states, in the DFT code, 2 runs (129 atoms): 25 to 30 s each on one H200.", "RPBE single point, with a search for lower electronic states, in the DFT code, 2 runs (129 atoms): 21 to 25 s each on one H200.", "r²SCAN relaxation (129 atoms): 180 s on 8 vCPUs (AMD EPYC).", "r²SCAN relaxation (433 atoms): 25 s on one H100."]}